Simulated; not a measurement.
{"film": "amorphous In–Ga–Zn oxide (In:Ga:Zn = 2:1:1)", "defect": "an oxygen vacancy", "series": "Oxygen vacancies in amorphous In–Ga–Zn oxide (In:Ga:Zn = 2:1:1), from site to site", "method": "Plane-wave PAW DFT in our DFT code, at the one k-point (¼, ¼, ¼) and at the film's own fixed lattice. r²SCAN found the structures, with the middle of a smooth cutoff at 330 eV in the searches and then at 540 eV. HSE06, DD-PBE0 and HISS are single points at those structures, at 510 eV. DD-PBE0 has 1/ε∞ = 0.267 of exact exchange, by the film's calculated ε∞, and HISS is a double range-separated hybrid. An even number of electrons was relaxed without spin, and then tested for a lower magnetic state in r²SCAN, but in the hybrids only at saddles with a narrow gap. \"HSE06, relaxed\" is no single point, but has each structure converged again in HSE06. At each charge DFT relaxed starting structures about the site, and for a full shell that stayed there a learned potential proposed more. The lowest form at the site was taken, which needn't be the lowest in the cell. Where hops were searched, it then settled, step by step, into any lower minimum that it reaches with its electrons kept, either over less than 0.2 eV or, if that minimum is no hop away, by a way no higher than its lowest hop. Values are for the settled form unless they say otherwise. A vacancy lies at that O site of the perfect film which is left over when all O are matched to those by the least movement, so it can move while trapped electrons stay on some of the same metals. An ionised one often settles at another site, and its main level then includes that move. Annealing, which wasn't done, would let an ionised one find lower sites and the glass close up further about it, and so raise its levels. A hop moves an O or H by over 1.5 Å to another site, or changes what an H is bonded to. It keeps any trapped electrons at every minimum and saddle on its way, and in r²SCAN has a barrier back of at least 0.15 eV. Its barrier is r²SCAN's highest saddle over the start, with no zero-point energy or correction for images. Where it has several, those within 0.1 eV of that one were tested too, and some lower ones, as where its prefactor is large. Its rate adds the waiting time over any of them that lengthens the wait by a quarter or more in some method. An untested one may still be the slowest. A rate is along that one way, and counts no time in any minimum but the start. A hop's end may fall further. A single hop may be undone, so these aren't the activation energies of diffusion. Climbing-image nudged elastic bands (NEBs) ran towards the likeliest neighbouring minima. A saddle was sought at each hump, and any that converged was relaxed down both sides, until saddles, or NEBs with no hump, joined the two ends, or a few rounds had run. The lowest hops found are given, with each sort of end in turn. Rates are from harmonic transition-state theory with quantum modes and no thermal expansion, times Skodje and Truhlar's tunnelling factor for a parabolic barrier. A prefactor is one saddle's rate divided by exp(−barrier/kT), so it includes the zero-point energy, which the barrier leaves out. Every method's rate has r²SCAN's prefactor, in which any other mode within 15 cm⁻¹ of zero counts as 15. The modes are the whole cell's, at the lower cutoff. Structures and charges are r²SCAN's. In, Ga and Zn count as bonded to O within 2.65, 2.35 and 2.5 Å, and to H within 2.45, 2.2 and 2.25. A bond to O is broken or made if it passes that by 0.15 Å on both sides. Coordinates are in Å from the O, the vacant site, the H or the middle of two H.", "film's_making": "The film is modelled by 8 cubic, periodic and stoichiometric cells of 171 atoms, with no surface and no hydrogen of their own. A learned potential cooled each from a melt, at 10 K/ps from 1,900 to 700 K, at no pressure. r²SCAN relaxed the cells to zero pressure, though a cube keeps a shear stress of about 1 GPa, and aged them: it put a vacancy (neutral, and +2) or a proton at each O, or a hydride beside each metal atom, relaxed, undid that and relaxed again, and kept any form that was over 0.04 eV lower with no O–O or metal–metal bond. A wider search can still find lower ones. A sputtered or ALD film isn't made so, and its structure may differ.", "known_errors": "At 34 sites r²SCAN's search was repeated with twice the effort and another seed. Of their 50 lowest barriers, 37 stayed within 0.05 eV. The rest moved by a median of 24%, and three several-fold, mostly as the defect began in another form. At the full cutoff and with opposite finite differences, 12 hops' r²SCAN prefactors moved by 0.08 of a decade (root mean square; 20%), but the harmonic approximation itself wasn't tested. Converged again in cells eight times as large, in r²SCAN at the lower cutoff, 61 barriers moved by 0.10 eV (root mean square; 12% of their mean), and most where the defect rearranges the film widely. Nine more had saddles whose filled level lay over r²SCAN's conduction edge or within 0.3 eV of it, and at least four of those ionised. Even with their electrons kept at the defect, the nine fell by 25% on average (17% in HSE06 at those structures), and two by over 75%. At the same structures, 31 r²SCAN barriers differed in VASP by 0.05 eV (root mean square; 6%). Against the RPA at the same structures, 36 barriers of defects with H were on average 12% lower in r²SCAN, and 7 to 8% in HSE06 and DD-PBE0, while HISS's scattered by 12%. For 24 of bare vacancies, the root mean square difference was 5% in HSE06 and DD-PBE0, 10% in r²SCAN and 14% in HISS. ", "lab_check": "We found no measured barrier or rate that is known to be this defect's, so these values are unchecked. Models of films' anneals and transistors' drift that were built on like calculations have missed their tests against measurements.", "cell": {"atoms": "In36 Ga18 Zn18 O99", "side_Å": 13.01, "film's_density_g/cm³": 6.1}, "site": "cell 2, site 107 (In3Zn), an O that was chosen at random, apart from its cell's others", "charges": [{"charge": "+2", "start": {"vacant_O_site_in_the_perfect_film": {"its_metals_(and_how_many_O_each_has)": "Zn at 1.94 Å (4 O), In at 2.12 Å (6 O), In at 2.14 Å (6 O), In at 2.19 Å (6 O)", "Bader_charge_e": -1.28, "electron's_potential_energy_over_the_mean_at_O_eV": -0.26}}, "search": "13 relaxations at neighbouring places, 33 NEBs and 39 saddles", "hops": [{"hop": "the vacancy moves", "saddles_on_the_way": 1, "film's_change": {"furthest_move": "O by 2.59 Å", "move_over_0.5_Å": "2 O, 3 Zn and 2 In", "bonds_broken": "4 In–O and 4 Zn–O", "bonds_made": "4 In–O and 2 Zn–O"}, "saddle": {"its_unstable_mode_moves_most": "O", "moving_O's_metals": "Zn at 1.98 Å (4 O), In at 2.16 Å (5 O), In at 2.21 Å (5 O)", "atoms_within_3.5_Å_of_the_moving_O_xyz": "O 0.00 0.00 0.00; Zn -1.03 -0.62 -1.58; In -0.26 1.36 1.66; In 2.12 -0.61 -0.04; O 1.72 -0.46 2.00; O -1.51 -2.14 -0.65; In -2.06 -1.37 1.40; O -0.44 2.86 0.18; O 2.42 0.21 -1.97; O -1.07 -0.26 2.95; O -1.24 0.78 -2.80; In 0.79 0.93 -2.93; O -0.48 -2.62 1.93; O 1.84 -2.65 -0.83; Ga 0.52 -1.38 3.05; In 0.13 -3.48 0.06", "imaginary_wavenumber_cm⁻¹": 57}, "end": {"metals_about_the_emptied_site": "In2GaZn"}, "end_over_the_start_eV": {"r²SCAN": -1.23, "HSE06": -1.26, "DD-PBE0": -1.29, "HISS": -1.44}, "barrier_eV": {"r²SCAN": 0.49, "HSE06": 0.48, "DD-PBE0": 0.48, "HISS": 0.43, "HSE06, relaxed": 0.49}, "barrier's_range_across_methods": {"eV": 0.06, "percent_of_their_mean": 13}, "zero-point_change_eV": -0.01, "rates": {"100 °C": {"prefactor_THz": 35.0, "log10_of_the_rate_per_second": {"r²SCAN": 6.9, "HSE06": 7.0, "DD-PBE0": 7.1, "HISS": 7.8, "HSE06, relaxed": 7.0}, "range_in_decades": 0.9}, "250 °C": {"prefactor_THz": 38.0, "log10_of_the_rate_per_second": {"r²SCAN": 8.9, "HSE06": 8.9, "DD-PBE0": 9.0, "HISS": 9.5, "HSE06, relaxed": 8.9}, "range_in_decades": 0.6}, "400 °C": {"prefactor_THz": 40.0, "log10_of_the_rate_per_second": {"r²SCAN": 9.9, "HSE06": 10.0, "DD-PBE0": 10.0, "HISS": 10.4, "HSE06, relaxed": 9.9}, "range_in_decades": 0.5}}, "notes": ["At the end, relaxing in HSE06 led to another structure, with a move of 0.5 Å, so that has no value."]}, {"hop": "the vacancy moves", "saddles_on_the_way": 2, "film's_change": {"furthest_move": "O by 2.73 Å", "move_over_0.5_Å": "3 O, 1 Ga, 1 Zn and 1 In", "bonds_broken": "2 In–O, 1 Ga–O and 2 Zn–O", "bonds_made": "4 In–O, 1 Ga–O and 2 Zn–O"}, "saddle": {"its_unstable_mode_moves_most": "O", "moving_O's_metals": "In at 2.10 Å (5 O), Zn at 2.21 Å (5 O), In at 2.22 Å (7 O), In at 2.51 Å (6 O)", "atoms_within_3.5_Å_of_the_moving_O_xyz": "O 0.00 0.00 0.00; In 1.88 -0.90 -0.24; Zn -0.20 1.04 1.94; In 0.44 1.86 -1.15; In -1.75 -0.90 -1.55; O 1.97 0.50 -1.76; O -0.81 2.57 0.50; O -1.63 1.15 -1.98; O 1.09 -2.60 0.81; O -1.62 -2.48 0.01; O -1.82 0.09 2.52; O -3.31 -0.21 -0.20; In -2.77 1.85 -0.18; O 3.27 -0.02 1.00", "imaginary_wavenumber_cm⁻¹": 104}, "end": {"metals_about_the_emptied_site": "In2Zn"}, "end_over_the_start_eV": {"r²SCAN": -1.41, "HSE06": -1.42, "DD-PBE0": -1.44, "HISS": -1.56}, "barrier_eV": {"r²SCAN": 0.61, "HSE06": 0.79, "DD-PBE0": 0.81, "HISS": 0.98, "HSE06, relaxed": 0.79}, "barrier's_range_across_methods": {"eV": 0.37, "percent_of_their_mean": 46}, "zero-point_change_eV": -0.09, "other_saddles_that_slow_it": [{"over_r²SCAN's_highest_eV": {"r²SCAN": -0.16, "HSE06": -0.28, "DD-PBE0": -0.3, "HISS": -0.42}, "imaginary_wavenumber_cm⁻¹": 116, "zero-point_change_eV": -0.03, "prefactor_THz": {"100 °C": 15.0, "250 °C": 14.0, "400 °C": 13.0}}], "rates": {"100 °C": {"prefactor_THz": 4900.0, "log10_of_the_rate_per_second": {"r²SCAN": 6.8, "HSE06": 5.0, "DD-PBE0": 4.8, "HISS": 2.4, "HSE06, relaxed": 5.0}, "range_in_decades": 4.4}, "250 °C": {"prefactor_THz": 3800.0, "log10_of_the_rate_per_second": {"r²SCAN": 8.7, "HSE06": 7.8, "DD-PBE0": 7.7, "HISS": 6.1, "HSE06, relaxed": 7.8}, "range_in_decades": 2.6}, "400 °C": {"prefactor_THz": 3400.0, "log10_of_the_rate_per_second": {"r²SCAN": 9.7, "HSE06": 9.2, "DD-PBE0": 9.1, "HISS": 8.1, "HSE06, relaxed": 9.2}, "range_in_decades": 1.6}}, "notes": ["At the end, relaxing in HSE06 led to another structure, with a move of 0.6 Å, so that has no value.", "Its prefactor is unusually large, as the modes are much softer at the saddle. The harmonic rate may be too high.", "Its rates count the other saddle given too, while the barrier and the prefactor beside them are those of r²SCAN's highest alone. A height over it is from single points at both saddles, as the search left them, with spin tested only at a narrow gap. Relaxed HSE06 takes HSE06's."]}, {"hop": "the vacancy moves", "saddles_on_the_way": 2, "at_the_highest": "a rearrangement on the way", "film's_change": {"furthest_move": "O by 2.77 Å", "move_over_0.5_Å": "7 O, 2 Ga, 2 Zn and 2 In", "bonds_broken": "5 In–O, 4 Ga–O and 2 Zn–O", "bonds_made": "7 In–O, 2 Ga–O and 2 Zn–O"}, "saddle": {"its_unstable_mode_moves_most": "Zn", "moving_O's_metals": "Ga at 1.90 Å (4 O), In at 2.07 Å (5 O), In at 2.42 Å (7 O)", "atoms_within_3.5_Å_of_the_moving_O_xyz": "O 0.00 0.00 0.00; Ga 1.49 0.90 -0.77; In 0.40 -0.74 1.89; In -0.99 2.00 0.94; Zn -0.32 -2.21 -1.15; O 0.75 2.57 -0.32; O 1.58 -2.00 -0.98; O -1.12 0.57 2.48; O -1.71 1.26 -2.35; O 1.47 0.97 -2.65; O -0.43 -1.41 -2.86; O 3.21 0.54 -0.34; O -3.02 1.28 0.12", "imaginary_wavenumber_cm⁻¹": 68}, "end": {"metals_about_the_emptied_site": "InGa2Zn"}, "end_over_the_start_eV": {"r²SCAN": -1.94, "HSE06": -2.01, "DD-PBE0": -2.05, "HISS": -2.32, "HSE06, relaxed": -2.01}, "barrier_eV": {"r²SCAN": 0.77, "HSE06": 0.8, "DD-PBE0": 0.79, "HISS": 0.76, "HSE06, relaxed": 0.8}, "barrier's_range_across_methods": {"eV": 0.04, "percent_of_their_mean": 5}, "zero-point_change_eV": 0.0, "other_saddles_that_slow_it": [{"over_r²SCAN's_highest_eV": {"r²SCAN": -0.01, "HSE06": 0.05, "DD-PBE0": 0.06, "HISS": 0.13}, "imaginary_wavenumber_cm⁻¹": 110, "zero-point_change_eV": -0.03, "prefactor_THz": {"100 °C": 130.0, "250 °C": 120.0, "400 °C": 120.0}}], "rates": {"100 °C": {"prefactor_THz": 22.0, "log10_of_the_rate_per_second": {"r²SCAN": 2.9, "HSE06": 2.3, "DD-PBE0": 2.4, "HISS": 2.0, "HSE06, relaxed": 2.3}, "range_in_decades": 0.9}, "250 °C": {"prefactor_THz": 25.0, "log10_of_the_rate_per_second": {"r²SCAN": 5.9, "HSE06": 5.5, "DD-PBE0": 5.6, "HISS": 5.4, "HSE06, relaxed": 5.5}, "range_in_decades": 0.5}, "400 °C": {"prefactor_THz": 26.0, "log10_of_the_rate_per_second": {"r²SCAN": 7.6, "HSE06": 7.3, "DD-PBE0": 7.3, "HISS": 7.2, "HSE06, relaxed": 7.3}, "range_in_decades": 0.4}}, "notes": ["Its rates count the other saddle given too, while the barrier and the prefactor beside them are those of r²SCAN's highest alone. A height over it is from single points at both saddles, as the search left them, with spin tested only at a narrow gap. Relaxed HSE06 takes HSE06's."]}]}, {"charge": "0", "start": {"vacant_O_site_in_the_perfect_film": {"its_metals_(and_how_many_O_each_has)": "Zn at 1.94 Å (4 O), In at 2.12 Å (6 O), In at 2.14 Å (6 O), In at 2.19 Å (6 O)", "Bader_charge_e": -1.28, "electron's_potential_energy_over_the_mean_at_O_eV": -0.26}, "trapped_electrons": {"of_the_highest_filled_level": "In with 4 O has 14% (and gains 0.60 e), Zn with 3 O has 13% (and gains 0.31 e), In with 5 O has 6% (and gains 0.20 e)", "closest_of_those_metals": "In–Zn at 2.65 Å, against 3.15 in the perfect film"}}, "search": "14 relaxations at neighbouring places, 15 NEBs and 18 saddles", "ionising": "It can give electrons to the conduction band. In r²SCAN the lowest such way found has its top 0.36 eV over the start. That is only an upper bound, and has no rate, since the band lies well over its true edge at this k-point.", "hops": "None with a converged saddle and its electrons trapped all the way was found within about 3.5 eV, which doesn't show that there is none."}], "note_on_the_runs": "A run of rough relaxations has up to four, with the time of all and the steps of the longest.", "run_times": ["rough r²SCAN relaxations of a search, in our DFT code, 8 runs (170 atoms): 155 to 468 s each on 8 vCPUs (AMD EPYC).", "rough r²SCAN bands, with their saddles and descents, in our DFT code, 48 runs (170 atoms): 120 to 2,315 s each on 8 vCPUs (AMD EPYC).", "r²SCAN saddle search and single point, in our DFT code, 4 runs (170 atoms): 310 to 342 s each on 8 vCPUs (AMD EPYC, Intel Xeon).", "single points in HSE06, DD-PBE0, HISS, with the search for lower states, in our DFT code, 6 runs (170 atoms): 38 to 49 s each on one H200.", "HSE06 saddle search and single point, in our DFT code, 3 runs (170 atoms): 28 to 30 s each on one H200.", "r²SCAN relaxation and single point, in our DFT code, 3 runs (170 atoms): 224 to 234 s each on 8 vCPUs (AMD EPYC).", "HSE06 relaxation and single point, in our DFT code, 2 runs (170 atoms): 26 to 28 s each on one H200.", "the whole cell's rough r²SCAN force constants, by finite differences, in our DFT code, 4 runs (170 atoms): 156 to 213 s each on one H200.", "HSE06 relaxation and single point, in our DFT code (170 atoms): 27 s on one H100.", "the whole cell's rough r²SCAN force constants, by finite differences, in our DFT code, 2 runs (170 atoms): 173 to 209 s each on one H100.", "single points in r²SCAN, HSE06, DD-PBE0, HISS, with the search for lower states, in our DFT code, 4 runs (170 atoms): 41 to 67 s each on one H100."]}